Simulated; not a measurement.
{"series": "Selective deposition: MoO₂Cl₂ [dichlorodioxomolybdenum] on a layer of SiMe₃Cl [chlorotrimethylsilane] on each surface", "what_changes": "the surface", "about": "These values are gathered from the members' own records, and the series may have further members that aren't given here. A pair of members is compared in the methods that have both. The methods disagree on it if two put it in opposite orders, each by more than any stated margin, and it's otherwise too close to tell if one is within that margin. Signs are counted likewise. A percentage is null where the mean size is within the margin. Agreement between methods doesn't show that they're right.", "quantities": [{"quantity": "the whole precursor's adsorption energy on the full layer, in eV", "methods_and_checks": ["Plane-wave PAW DFT on slabs in the DFT code. Learned potentials proposed the structures, r²SCAN+rVV10 converged them, and any other method is a single point on those. Energies have no zero-point terms. Each member has the fastest of its searched reactions, by transition-state theory at 250 °C and 10 Pa, so the sort can change along the series. A product can fall back until its by-product leaves, or until a further step uses it up, which is assumed to take a second. An H atom that splits off an arriving molecule on a metal is assumed not to return. The layer is one packing in a small periodic cell, on an ideal slab, and a missing molecule repeats in every cell. A real layer has a range of gaps, and boundaries and dirt, and can spread aside to make room. A co-reactant can also change it, as by hydrolysing a silane's remaining ligands. So these numbers don't say whether a real film grows. No barrier in a layer has been checked against a measurement. Forty cases on layers were searched again, from another seed and with twice the effort. In r²SCAN+rVV10, 76 bound states moved by 0.06 eV on average (5% of the binding), and three were lower by 0.2 to 0.9 eV. 126 reactions' tops moved by 0.15 eV (13% of their mean distance from the gas's level): 12 were lower by 0.2 to 1.3 eV, and 14 higher by 0.2 to 1.0. So the fastest rate at 250 °C moved over a hundredfold on 17 of 75 faces. Both searches share their potentials and their rules for sites, and can miss the same path. These are calculated steps on ideal slabs, and no forecast of whether or where a film grows, even where the methods agree. A rule that we built on such steps called 22 of 50 published cases of selective deposition rightly (44%), where always saying “no selectivity” gets 25."], "members": [{"member": "amorphous Al₂O₃ with 7.2 OH per nm²", "r²SCAN+rVV10": -0.63, "rev-vdW-DF2": -0.46, "optB88-vdW": -0.71, "HSE06-D3(BJ)": -0.73, "ωB97M-V": -0.63}, {"member": "bare Mo(110)", "r²SCAN+rVV10": -4.15, "rev-vdW-DF2": -3.67, "optB88-vdW": -3.64}], "agreement": {"margin": 0.1, "all methods": {"on_each_member's_sign": {"agree": 2, "disagree": 0}, "on_each_pair's_order": {"agree": 1, "disagree": 0}}, "rev-vdW-DF2 against r²SCAN+rVV10": {"on_each_member's_sign": {"agree": 2, "disagree": 0}, "on_each_pair's_order": {"agree": 1, "disagree": 0}, "mean_difference": 0.325, "mean_absolute_difference_as_percent_of_the_mean_size": 13.6, "mean_absolute_difference_in_changes_between_members_as_percent_of_their_mean_size": 8.8}, "optB88-vdW against r²SCAN+rVV10": {"on_each_member's_sign": {"agree": 2, "disagree": 0}, "on_each_pair's_order": {"agree": 1, "disagree": 0}, "mean_difference": 0.215, "mean_absolute_difference_as_percent_of_the_mean_size": 12.3, "mean_absolute_difference_in_changes_between_members_as_percent_of_their_mean_size": 16.8}}}, {"quantity": "the energy of the fastest reaction's top on the full layer, from the reactants, in eV", "methods_and_checks": ["Plane-wave PAW DFT on slabs in the DFT code. Learned potentials proposed the structures, r²SCAN+rVV10 converged them, and any other method is a single point on those. Energies have no zero-point terms. Each member has the fastest of its searched reactions, by transition-state theory at 250 °C and 10 Pa, so the sort can change along the series. A product can fall back until its by-product leaves, or until a further step uses it up, which is assumed to take a second. An H atom that splits off an arriving molecule on a metal is assumed not to return. The layer is one packing in a small periodic cell, on an ideal slab, and a missing molecule repeats in every cell. A real layer has a range of gaps, and boundaries and dirt, and can spread aside to make room. A co-reactant can also change it, as by hydrolysing a silane's remaining ligands. So these numbers don't say whether a real film grows. No barrier in a layer has been checked against a measurement. Forty cases on layers were searched again, from another seed and with twice the effort. In r²SCAN+rVV10, 76 bound states moved by 0.06 eV on average (5% of the binding), and three were lower by 0.2 to 0.9 eV. 126 reactions' tops moved by 0.15 eV (13% of their mean distance from the gas's level): 12 were lower by 0.2 to 1.3 eV, and 14 higher by 0.2 to 1.0. So the fastest rate at 250 °C moved over a hundredfold on 17 of 75 faces. Both searches share their potentials and their rules for sites, and can miss the same path. These are calculated steps on ideal slabs, and no forecast of whether or where a film grows, even where the methods agree. A rule that we built on such steps called 22 of 50 published cases of selective deposition rightly (44%), where always saying “no selectivity” gets 25."], "members": [{"member": "amorphous Al₂O₃ with 7.2 OH per nm²", "note": "O–H* + MoO₂Cl₂ → O–MoO₂Cl* + HCl. Somewhere on its path other bonds changed too, or an inhibitor was pushed up.", "r²SCAN+rVV10": 0.13, "rev-vdW-DF2": 0.38, "optB88-vdW": 0.14, "HSE06-D3(BJ)": 0.0, "ωB97M-V": 0.19}, {"member": "bare Mo(110)", "note": "MoO₂Cl₂ → MoO₂Cl* + Cl*. Somewhere on its path inhibitors have moved across the face, with no barrier calculated for that.", "r²SCAN+rVV10": -4.0, "rev-vdW-DF2": -3.52, "optB88-vdW": -3.52}], "agreement": {"margin": 0.1, "all methods": {"on_each_member's_sign": {"agree": 1, "disagree": 0, "too_close_to_tell": 1}, "on_each_pair's_order": {"agree": 1, "disagree": 0}}, "rev-vdW-DF2 against r²SCAN+rVV10": {"on_each_member's_sign": {"agree": 2, "disagree": 0}, "on_each_pair's_order": {"agree": 1, "disagree": 0}, "mean_difference": 0.365, "mean_absolute_difference_as_percent_of_the_mean_size": 17.7, "mean_absolute_difference_in_changes_between_members_as_percent_of_their_mean_size": 5.6}, "optB88-vdW against r²SCAN+rVV10": {"on_each_member's_sign": {"agree": 2, "disagree": 0}, "on_each_pair's_order": {"agree": 1, "disagree": 0}, "mean_difference": 0.245, "mean_absolute_difference_as_percent_of_the_mean_size": 11.9, "mean_absolute_difference_in_changes_between_members_as_percent_of_their_mean_size": 11.4}}}, {"quantity": "the whole precursor's adsorption energy on the layer with one molecule missing, in eV", "methods_and_checks": ["Plane-wave PAW DFT on slabs in the DFT code. Learned potentials proposed the structures, r²SCAN+rVV10 converged them, and any other method is a single point on those. Energies have no zero-point terms. Each member has the fastest of its searched reactions, by transition-state theory at 250 °C and 10 Pa, so the sort can change along the series. A product can fall back until its by-product leaves, or until a further step uses it up, which is assumed to take a second. An H atom that splits off an arriving molecule on a metal is assumed not to return. The layer is one packing in a small periodic cell, on an ideal slab, and a missing molecule repeats in every cell. A real layer has a range of gaps, and boundaries and dirt, and can spread aside to make room. A co-reactant can also change it, as by hydrolysing a silane's remaining ligands. So these numbers don't say whether a real film grows. No barrier in a layer has been checked against a measurement. Forty cases on layers were searched again, from another seed and with twice the effort. In r²SCAN+rVV10, 76 bound states moved by 0.06 eV on average (5% of the binding), and three were lower by 0.2 to 0.9 eV. 126 reactions' tops moved by 0.15 eV (13% of their mean distance from the gas's level): 12 were lower by 0.2 to 1.3 eV, and 14 higher by 0.2 to 1.0. So the fastest rate at 250 °C moved over a hundredfold on 17 of 75 faces. Both searches share their potentials and their rules for sites, and can miss the same path. These are calculated steps on ideal slabs, and no forecast of whether or where a film grows, even where the methods agree. A rule that we built on such steps called 22 of 50 published cases of selective deposition rightly (44%), where always saying “no selectivity” gets 25."], "members": [{"member": "amorphous Al₂O₃ with 7.2 OH per nm²", "r²SCAN+rVV10": -1.19, "rev-vdW-DF2": -0.93, "optB88-vdW": -1.17, "HSE06-D3(BJ)": -1.21, "ωB97M-V": -1.18}, {"member": "bare Mo(110)", "r²SCAN+rVV10": -5.47, "rev-vdW-DF2": -4.89, "optB88-vdW": -4.89}], "agreement": {"margin": 0.1, "all methods": {"on_each_member's_sign": {"agree": 2, "disagree": 0}, "on_each_pair's_order": {"agree": 1, "disagree": 0}}, "rev-vdW-DF2 against r²SCAN+rVV10": {"on_each_member's_sign": {"agree": 2, "disagree": 0}, "on_each_pair's_order": {"agree": 1, "disagree": 0}, "mean_difference": 0.42, "mean_absolute_difference_as_percent_of_the_mean_size": 12.6, "mean_absolute_difference_in_changes_between_members_as_percent_of_their_mean_size": 7.5}, "optB88-vdW against r²SCAN+rVV10": {"on_each_member's_sign": {"agree": 2, "disagree": 0}, "on_each_pair's_order": {"agree": 1, "disagree": 0}, "mean_difference": 0.3, "mean_absolute_difference_as_percent_of_the_mean_size": 9.0, "mean_absolute_difference_in_changes_between_members_as_percent_of_their_mean_size": 13.1}}}]}